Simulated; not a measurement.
{"material": "F-43m CdTe(110) on Pnma LaScO₃(100)", "family": "junctions of semiconductors and insulators", "design": {"substrate": "LaScO3", "film": "CdTe", "fit": 1}, "method": "One abrupt interface between two stoichiometric slabs in vacuum, at 0 K, with the film strained to the substrate. Indices are on the axes of each space group's standard setting. Each crystal was relaxed beforehand in r²SCAN+rVV10 in VASP. The learned potential PET-MAD ranked its faces and endings, and with D3 chose the arrangement, and but for magnetic metals and some other magnets set the film's thinning and inner displacements and each slab's far face, which DFT holds as they are. r²SCAN+rVV10 in our DFT code (PAW, 480 eV, dipole correction) relaxed up to 6 Å on each side of the interface, and the same atoms of each slab alone, for up to three pairs of endings. The values are those of the pair with the highest work of separation less the cost of its two cuts, which is the potential's less what the bare slabs gain in DFT. Band edges are those of the unstrained bulk crystals in HSE06, plus any spin–orbit shift from r²SCAN in VASP, lined up by the atoms' potentials in each slab's middle, and followed to the interface along any field there.", "check_against_measurements": {"summary": "The valence offsets were compared with published measurements on 103 pairs, whatever face was measured, and the conduction offsets on 40, many of them derived from measured gaps. They were 0.91 and 0.93 eV off (root mean square). Half of the valence offsets were within 0.38 eV, but 19 missed by over 1 eV, and the worst by 3.9 eV. Sorted afterwards, those with a face that is said to be made neutral by a partly filled plane, or with a warning of a field, did no better than predicting no change, and those with a gap of over 6 eV were about 1.2 eV off. The work and the dipole are unchecked. About a fifth of the library was added after this comparison: most of its magnets, ordered alloys and semimetals, every crystal of over 24 atoms, and those with Pr, Nd or a noble gas.", "properties": {"valence offset": {"bar": "missed, with a mean error in a change of 0.92 eV, against a bar of 0.35 and 1.76 for predicting no change", "least_change_taken_as_resolved": "0.95 eV"}, "conduction offset": {"bar": "missed, with a mean error in a change of 0.70 eV, against a bar of 0.35 and 1.42 for predicting no change", "least_change_taken_as_resolved": "0.95 eV"}}}, "known_limit": "Our DFT code often warns that a k-mesh, which is shifted off Γ, lacks the crystal's symmetry. For 107 bulk crystals with that warning, the HSE06 gaps were within 0.1 eV of VASP's. Its effect on the slabs is untested.", "warnings": ["Nothing tests how far the two crystals would react in time, or whether this interface could be grown. Other faces, endings or oxygen contents can give very different values."], "substrate": {"formula": "LaScO3", "space_group": "Pnma", "lattice_lengths_A": [5.786, 8.083, 5.672], "face": "(100)", "cells_in_the_ending": 1, "outer_planes_before_relaxing": "O₂, LaSc₂O at 1.1 Å, LaO at 1.4 Å, O₂ at 2.4 Å", "on_the_relaxed_bare_face": "each element's outermost atom lies at a depth of 0.0 Å for O, 0.7 Å for La and 0.9 Å for Sc", "hse06_gap_eV": 5.84, "r2scan_rvv10_gap_without_spin_orbit_coupling_eV": 4.51, "spin_orbit_coupling_included": true, "bare_ionisation_energy_eV": 6.97, "bare_electron_affinity_eV": 1.13}, "film": {"formula": "CdTe", "space_group": "F-43m", "lattice_lengths_A": [6.527, 6.527, 6.527], "face": "(110)", "cells_in_the_ending": 1, "outer_planes_before_relaxing": "CdTe, CdTe at 2.3 Å", "on_the_relaxed_bare_face": "each element's outermost atom lies at a depth of 0.0 Å for Te and 0.8 Å for Cd", "note": "The lattice lengths are the unstrained crystal's, and the bare levels the strained film's.", "hse06_gap_eV": 1.29, "r2scan_rvv10_gap_without_spin_orbit_coupling_eV": 1.17, "spin_orbit_coupling_included": true, "bare_ionisation_energy_eV": 5.46, "bare_electron_affinity_eV": 4.17}, "fit": "3 cells of CdTe(110) on 2 of LaScO₃(100), with [1-1-2] along [010], in 91.7 Å² and 200 atoms; the film is strained by +1.1% and +0.4% in the plane and −0.5% along its normal", "values": {"valence_offset_eV": 2.46, "conduction_offset_eV": -2.08, "work_of_separation_J_per_m2": 0.48, "shortest_distance_across_A": 2.2, "interface_dipole_eV": 0.95, "alignment": "straddling (type I), with the lower conduction edge in CdTe and the higher valence edge in CdTe"}, "standard_errors": {}, "definitions": {"valence_offset_eV": "The film's valence edge less the substrate's.", "conduction_offset_eV": "The film's conduction edge less the substrate's.", "work_of_separation_J_per_m2": "The energy to part the interface into two relaxed slabs, with the film still strained.", "shortest_distance_across_A": "The shortest distance between an atom of the substrate and one of the film.", "interface_dipole_eV": "How far joining raises the film's levels against the substrate's, from where a common vacuum level puts them."}, "search": ["the learned potential PET-MAD, with D3's dispersion, relaxed 32 placings, and has a work of separation of 0.55 J/m² for this one", "LaScO₃ ends, before relaxing and in one cell of its face, in O₂, LaSc₂O at 1.1 Å, LaO at 1.4 Å, O₂ at 2.4 Å", "CdTe ends, before relaxing and in one cell of its face, in CdTe, CdTe at 2.3 Å"], "other_endings": [], "bonding": "shortest distance across 2.20 Å (Cd–O, the film's atom first); contacts within 1.17 times their covalent radii and 0.7 Å of both atoms' shortest: Cd–O 3.3 per nm² at 2.20–2.42 Å, Te–Sc 2.2 per nm² at 3.13–3.38 Å, Te–La 2.2 per nm² at 3.37–3.41 Å", "structure": {"cell_A": [[0.0, 8.083, 0.0], [-11.345, 0.0, 0.0], [0.0, 0.0, 56.0]], "symbols": "O O La O Sc Sc O La O O O O La O Sc Sc O La O O O O La O Sc Sc O La O O O O La O Sc Sc O La O O O O La O Sc Sc O La O O O O La O Sc Sc O La O O O O La O Sc Sc O La O O O O La O Sc Sc O La O O O O La O Sc Sc O La O O O O La O Sc Sc O La O O O O La O Sc Sc O La O O O O La O Sc Sc O La O O O O La O Sc Sc O La O O O O La O Sc Sc O La O O Cd Te Cd Te Cd Te Cd Te Cd Te Cd Te Cd Te Cd Te Cd Te Cd Te Cd Te Cd Te Cd Te Cd Te Cd Te Cd Te Cd Te Cd Te Cd Te Cd Te Cd Te Cd Te Cd Te Cd Te Cd Te Cd Te Cd Te Cd Te Cd Te Cd Te", "substrate_atoms": 140, "positions_from_the_learned_potential_A": [[-1.95, 3.93, 7.04], [-1.95, 0.12, 7.04], [-2.72, 6.07, 7.76], [-5.17, 2.02, 7.67], [-5.84, 0.1, 7.98], [-5.84, 3.95, 7.98], [-0.4, 6.06, 8.06], [-2.87, 2.03, 8.07], [-4.04, 4.44, 9.07], [-4.04, 7.68, 9.08], [-1.12, 3.64, 9.69], [-1.11, 0.4, 9.69], [-5.57, 6.06, 10.52], [-3.4, 2.02, 10.59], [-2.86, 0.01, 10.78], [-2.86, 4.03, 10.78], [-2.3, 6.06, 10.91], [-0.05, 2.02, 11.09], [-4.52, 4.47, 11.98], [-4.52, 7.66, 11.98], [-1.68, 3.61, 12.51], [-1.68, 0.43, 12.51], [-2.9, 6.06, 13.44], [-5.11, 2.02, 13.5], [-5.67, 0.0, 13.69], [-5.67, 4.04, 13.69], [-0.56, 6.06, 13.88], [-2.77, 2.02, 13.95], [-3.99, 4.47, 14.87], [-3.99, 7.66, 14.87], [-1.16, 3.61, 15.4], [-1.16, 0.43, 15.4], [-5.61, 6.06, 16.33], [-3.4, 2.02, 16.4], [-2.84, 0.0, 16.58], [-2.84, 4.04, 16.58], [-2.27, 6.06, 16.77], [-0.06, 2.02, 16.84], [-4.52, 4.47, 17.77], [-4.52, 7.66, 17.77], [-1.68, 3.61, 18.3], [-1.68, 0.43, 18.3], [-2.9, 6.06, 19.22], [-5.11, 2.02, 19.29], [-5.67, 0.0, 19.48], [-5.67, 4.04, 19.48], [-0.56, 6.06, 19.67], [-2.77, 2.02, 19.73], [-3.99, 4.47, 20.66], [-3.99, 7.66, 20.66], [-1.18, 3.64, 21.17], [-1.2, 0.45, 21.15], [-5.6, 6.06, 22.07], [-3.39, 2.03, 22.28], [-2.84, 8.07, 22.37], [-2.82, 4.06, 22.4], [-2.3, 6.07, 22.56], [-0.07, 2.05, 22.59], [-4.49, 4.54, 23.6], [-4.63, 7.68, 23.46], [-1.63, 3.65, 24.08], [-1.63, 0.38, 24.04], [-2.83, 6.06, 25.12], [-5.24, 2.03, 24.96], [-5.56, 8.06, 25.23], [-5.52, 4.08, 25.23], [-0.53, 6.04, 25.37], [-2.9, 1.99, 25.34], [-3.76, 4.0, 26.29], [-3.73, 8.04, 25.99], [-7.63, 3.93, 7.04], [-7.63, 0.12, 7.04], [-8.39, 6.07, 7.76], [-10.84, 2.02, 7.67], [-0.17, 0.1, 7.98], [-0.17, 3.95, 7.98], [-6.07, 6.06, 8.06], [-8.54, 2.03, 8.07], [-9.71, 4.44, 9.07], [-9.71, 7.68, 9.08], [-6.79, 3.64, 9.69], [-6.79, 0.4, 9.69], [-11.25, 6.06, 10.52], [-9.07, 2.02, 10.59], [-8.54, 0.01, 10.78], [-8.54, 4.03, 10.78], [-7.97, 6.06, 10.91], [-5.73, 2.02, 11.09], [-10.19, 4.47, 11.98], [-10.19, 7.66, 11.98], [-7.35, 3.61, 12.51], [-7.35, 0.43, 12.51], [-8.57, 6.06, 13.44], [-10.78, 2.02, 13.5], [0.0, 0.0, 13.69], [0.0, 4.04, 13.69], [-6.24, 6.06, 13.88], [-8.45, 2.02, 13.95], [-9.67, 4.47, 14.87], [-9.67, 7.66, 14.87], [-6.83, 3.61, 15.4], [-6.83, 0.43, 15.4], [-11.28, 6.06, 16.33], [-9.07, 2.02, 16.4], [-8.51, 0.0, 16.58], [-8.51, 4.04, 16.58], [-7.94, 6.06, 16.77], [-5.73, 2.02, 16.84], [-10.19, 4.47, 17.77], [-10.19, 7.66, 17.77], [-7.35, 3.61, 18.3], [-7.35, 0.43, 18.3], [-8.57, 6.06, 19.22], [-10.78, 2.02, 19.29], [0.0, 0.0, 19.48], [0.0, 4.04, 19.48], [-6.24, 6.06, 19.67], [-8.45, 2.02, 19.73], [-9.67, 4.47, 20.66], [-9.67, 7.66, 20.66], [-6.84, 3.61, 21.15], [-6.84, 0.4, 21.17], [-11.31, 6.03, 22.1], [-9.01, 2.02, 22.25], [-8.49, 8.05, 22.37], [-8.49, 4.06, 22.37], [-7.92, 6.06, 22.57], [-5.77, 2.0, 22.6], [-10.24, 4.42, 23.44], [-10.19, 7.62, 23.48], [-7.27, 3.69, 24.07], [-7.36, 0.35, 24.13], [-8.48, 6.07, 25.07], [-10.86, 2.0, 24.93], [-11.24, 7.98, 25.1], [-11.19, 4.11, 25.24], [-6.16, 6.04, 25.78], [-8.59, 2.07, 25.35], [-9.31, 4.22, 26.02], [-9.59, 7.88, 26.24], [-9.91, 5.19, 48.17], [-7.26, 4.9, 48.96], [-10.21, 0.71, 46.56], [-11.15, 3.4, 46.45], [-10.19, 4.81, 44.2], [-7.35, 4.79, 44.19], [-6.41, 6.15, 41.9], [-11.13, 3.44, 41.9], [-10.19, 4.81, 39.6], [-7.35, 4.79, 39.6], [-10.19, 0.76, 37.31], [-11.13, 3.44, 37.31], [-10.19, 4.81, 35.01], [-7.35, 4.79, 35.01], [-10.19, 0.76, 32.72], [-11.13, 3.44, 32.72], [-10.32, 4.5, 30.18], [-7.42, 4.9, 30.23], [-9.87, 0.51, 28.31], [-0.2, 2.96, 28.09], [-2.35, 7.88, 48.17], [-11.04, 7.6, 48.96], [-2.65, 3.41, 46.56], [-3.59, 6.09, 46.45], [-2.62, 7.5, 44.2], [-11.13, 7.48, 44.19], [-10.19, 0.76, 41.9], [-3.57, 6.13, 41.9], [-2.62, 7.5, 39.6], [-11.13, 7.48, 39.6], [-2.62, 3.46, 37.31], [-3.57, 6.13, 37.31], [-2.62, 7.5, 35.01], [-11.13, 7.48, 35.01], [-2.62, 3.46, 32.72], [-3.57, 6.13, 32.72], [-2.39, 7.68, 30.72], [-10.97, 7.29, 30.48], [-2.94, 3.73, 28.45], [-3.23, 6.4, 28.45], [-6.13, 2.49, 48.17], [-3.48, 2.21, 48.96], [-6.43, 6.1, 46.56], [-7.37, 0.71, 46.45], [-6.41, 2.11, 44.2], [-3.57, 2.09, 44.19], [-2.62, 3.46, 41.9], [-7.35, 0.75, 41.9], [-6.41, 2.11, 39.6], [-3.57, 2.09, 39.6], [-6.41, 6.15, 37.31], [-7.35, 0.75, 37.31], [-6.41, 2.11, 35.01], [-3.57, 2.09, 35.01], [-6.41, 6.15, 32.72], [-7.35, 0.75, 32.72], [-6.46, 2.27, 30.53], [-3.67, 2.09, 30.54], [-5.99, 6.34, 28.21], [-7.04, 0.95, 28.09]], "relaxed_positions_A": [[-1.95, 3.93, 7.04], [-1.95, 0.12, 7.04], [-2.72, 6.07, 7.76], [-5.17, 2.02, 7.67], [-5.84, 0.1, 7.98], [-5.84, 3.95, 7.98], [-0.4, 6.06, 8.06], [-2.87, 2.03, 8.07], [-4.04, 4.44, 9.07], [-4.04, 7.68, 9.08], [-1.12, 3.64, 9.69], [-1.11, 0.4, 9.69], [-5.57, 6.06, 10.52], [-3.4, 2.02, 10.59], [-2.86, 0.01, 10.78], [-2.86, 4.03, 10.78], [-2.3, 6.06, 10.91], [-0.05, 2.02, 11.09], [-4.52, 4.47, 11.98], [-4.52, 7.66, 11.98], [-1.68, 3.61, 12.51], [-1.68, 0.43, 12.51], [-2.9, 6.06, 13.44], [-5.11, 2.02, 13.5], [-5.67, 0.0, 13.69], [-5.67, 4.04, 13.69], [-0.56, 6.06, 13.88], [-2.77, 2.02, 13.95], [-3.99, 4.47, 14.87], [-3.99, 7.66, 14.87], [-1.16, 3.61, 15.4], [-1.16, 0.43, 15.4], [-5.61, 6.06, 16.33], [-3.4, 2.02, 16.4], [-2.84, 0.0, 16.58], [-2.84, 4.04, 16.58], [-2.27, 6.06, 16.77], [-0.06, 2.02, 16.84], [-4.52, 4.47, 17.77], [-4.52, 7.66, 17.77], [-1.68, 3.61, 18.3], [-1.68, 0.43, 18.3], [-2.9, 6.06, 19.22], [-5.11, 2.02, 19.29], [-5.67, 0.0, 19.48], [-5.67, 4.04, 19.48], [-0.56, 6.06, 19.67], [-2.77, 2.02, 19.73], [-3.99, 4.47, 20.66], [-3.99, 7.66, 20.66], [-1.18, 3.64, 21.17], [-1.19, 0.44, 21.16], [-5.6, 6.06, 22.06], [-3.38, 2.03, 22.29], [-2.84, 8.07, 22.38], [-2.81, 4.06, 22.4], [-2.31, 6.07, 22.54], [-0.06, 2.05, 22.6], [-4.49, 4.53, 23.6], [-4.62, 7.68, 23.46], [-1.63, 3.67, 24.09], [-1.64, 0.36, 24.05], [-2.82, 6.06, 25.1], [-5.26, 2.04, 24.99], [-5.55, 8.06, 25.24], [-5.52, 4.08, 25.24], [-0.52, 6.05, 25.36], [-2.89, 1.99, 25.36], [-3.77, 4.01, 26.31], [-3.74, 8.03, 25.99], [-7.63, 3.93, 7.04], [-7.63, 0.12, 7.04], [-8.39, 6.07, 7.76], [-10.84, 2.02, 7.67], [-0.17, 0.1, 7.98], [-0.17, 3.95, 7.98], [-6.07, 6.06, 8.06], [-8.54, 2.03, 8.07], [-9.71, 4.44, 9.07], [-9.71, 7.68, 9.08], [-6.79, 3.64, 9.69], [-6.79, 0.4, 9.69], [-11.25, 6.06, 10.52], [-9.07, 2.02, 10.59], [-8.54, 0.01, 10.78], [-8.54, 4.03, 10.78], [-7.97, 6.06, 10.91], [-5.73, 2.02, 11.09], [-10.19, 4.47, 11.98], [-10.19, 7.66, 11.98], [-7.35, 3.61, 12.51], [-7.35, 0.43, 12.51], [-8.57, 6.06, 13.44], [-10.78, 2.02, 13.5], [0.0, 0.0, 13.69], [0.0, 4.04, 13.69], [-6.24, 6.06, 13.88], [-8.45, 2.02, 13.95], [-9.67, 4.47, 14.87], [-9.67, 7.66, 14.87], [-6.83, 3.61, 15.4], [-6.83, 0.43, 15.4], [-11.28, 6.06, 16.33], [-9.07, 2.02, 16.4], [-8.51, 0.0, 16.58], [-8.51, 4.04, 16.58], [-7.94, 6.06, 16.77], [-5.73, 2.02, 16.84], [-10.19, 4.47, 17.77], [-10.19, 7.66, 17.77], [-7.35, 3.61, 18.3], [-7.35, 0.43, 18.3], [-8.57, 6.06, 19.22], [-10.78, 2.02, 19.29], [0.0, 0.0, 19.48], [0.0, 4.04, 19.48], [-6.24, 6.06, 19.67], [-8.45, 2.02, 19.73], [-9.67, 4.47, 20.66], [-9.67, 7.66, 20.66], [-6.84, 3.62, 21.17], [-6.84, 0.4, 21.17], [-11.32, 6.04, 22.11], [-9.0, 2.02, 22.28], [-8.48, 8.05, 22.37], [-8.49, 4.07, 22.37], [-7.93, 6.06, 22.56], [-5.76, 2.0, 22.61], [-10.23, 4.41, 23.45], [-10.18, 7.64, 23.49], [-7.26, 3.72, 24.09], [-7.35, 0.34, 24.13], [-8.48, 6.07, 25.07], [-10.9, 2.0, 24.95], [-11.24, 7.99, 25.12], [-11.19, 4.11, 25.25], [-6.16, 6.04, 25.81], [-8.59, 2.07, 25.34], [-9.32, 4.21, 26.03], [-9.58, 7.9, 26.25], [-9.9, 5.18, 48.19], [-7.26, 4.9, 48.98], [-10.21, 0.71, 46.58], [-11.15, 3.39, 46.47], [-10.18, 4.8, 44.21], [-7.35, 4.78, 44.21], [-6.4, 6.15, 41.92], [-11.13, 3.43, 41.92], [-10.18, 4.8, 39.62], [-7.35, 4.78, 39.62], [-10.18, 0.76, 37.33], [-11.13, 3.43, 37.33], [-10.18, 4.8, 35.03], [-7.35, 4.78, 35.03], [-10.18, 0.76, 32.74], [-11.13, 3.43, 32.74], [-10.32, 4.5, 30.18], [-7.42, 4.91, 30.25], [-9.86, 0.52, 28.31], [-0.22, 2.94, 28.13], [-2.34, 7.88, 48.19], [-11.04, 7.59, 48.98], [-2.64, 3.4, 46.58], [-3.59, 6.09, 46.47], [-2.62, 7.49, 44.21], [-11.13, 7.47, 44.21], [-10.18, 0.76, 41.92], [-3.57, 6.13, 41.92], [-2.62, 7.49, 39.62], [-11.13, 7.47, 39.62], [-2.62, 3.45, 37.33], [-3.57, 6.13, 37.33], [-2.62, 7.49, 35.03], [-11.13, 7.47, 35.03], [-2.62, 3.45, 32.74], [-3.57, 6.13, 32.74], [-2.39, 7.68, 30.73], [-10.96, 7.29, 30.5], [-2.96, 3.74, 28.47], [-3.22, 6.41, 28.47], [-6.12, 2.49, 48.19], [-3.48, 2.2, 48.98], [-6.43, 6.09, 46.58], [-7.37, 0.7, 46.47], [-6.4, 2.1, 44.21], [-3.57, 2.09, 44.21], [-2.62, 3.45, 41.92], [-7.35, 0.74, 41.92], [-6.4, 2.1, 39.62], [-3.57, 2.09, 39.62], [-6.4, 6.15, 37.33], [-7.35, 0.74, 37.33], [-6.4, 2.1, 35.03], [-3.57, 2.09, 35.03], [-6.4, 6.15, 32.74], [-7.35, 0.74, 32.74], [-6.47, 2.27, 30.55], [-3.68, 2.08, 30.58], [-5.97, 6.37, 28.2], [-7.03, 0.96, 28.12]], "largest_force_eV_per_A": 0.056}, "run_times": ["structure search with the learned potential PET-MAD and D3 (200 atoms): 354 s on 16 vCPUs (AMD EPYC).", "r²SCAN+rVV10 potentials and edges of a bulk crystal in our DFT code, 2 runs (2 to 20 atoms): 4 to 11 s each on 16 vCPUs (AMD EPYC).", "HSE06 band edges of a bulk crystal in our DFT code (20 atoms): 10 s on 60 vCPUs (AMD EPYC).", "HSE06 band edges of a bulk crystal in our DFT code (2 atoms): 9 s on 16 vCPUs (AMD EPYC).", "r²SCAN+rVV10 relaxation of a slab in our DFT code, 3 runs (60 to 200 atoms): 41 to 796 s each on 16 vCPUs (AMD EPYC, Intel Xeon).", "r²SCAN+rVV10 single point of a slab in our DFT code, 3 runs (60 to 200 atoms): 37 to 706 s each on 16 vCPUs (AMD EPYC)."]}